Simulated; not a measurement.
{"material": "amorphous Si₆₁Al₂₉Ti₁₀ oxide", "family": "silicate, aluminate and oxynitride glasses", "design": {"Al": 29, "Mg": 0, "Sr": 0, "La": 0, "Y": 0, "Sc": 0, "Ta": 0, "Ti": 10, "nitrogen": 0}, "nominal_atomic_percent": {"Si": 21.37, "Al": 10.16, "Ti": 3.5, "O": 64.97}, "method": "One small cell of this glass, which a learned potential quenched from the melt. r²SCAN in the DFT code relaxed the atoms without spin, in a cell whose volume the potential had set, and HSE06 was run on the result. A gap lies between a cell's highest filled and lowest empty levels at Γ, so tail and defect states count. The formation energy is from the elements' crystals and O₂ and N₂ molecules, with no correction. The quench is many orders of magnitude faster than any real melt's, and the glass has no hydrogen or pores, so a deposited film may be denser or lighter. This composition may crystallise or unmix when it is really melted.", "check_against_measurements": "None of these values has been checked against measurements.", "atoms_in_the_cell": {"Al": 8, "O": 52, "Si": 17, "Ti": 3}, "shows_crystalline_order": false, "formation_energy_ev_per_atom": -2.978, "r2scan_gap_ev": 3.089, "hse06_gap_ev": 4.497, "relaxation": {"converged": true, "steps": 8, "energy_change_ev": -0.143, "largest_force_left_ev_per_angstrom": 0.019}, "structure_from_the_learned_potential": {"cubic_cell_side_angstrom": 10.49, "positions_angstrom": {"Al": [[9.011, 3.098, 10.21], [0.376, 1.237, 1.119], [1.519, 5.87, 9.137], [7.133, 1.608, 5.283], [1.696, 8.337, 7.327], [4.105, 5.298, 10.07], [1.985, 8.903, 10.305], [9.014, 8.598, 7.737]], "O": [[0.226, 0.203, 4.695], [8.988, 9.212, 4.183], [1.664, 7.962, 1.2], [7.006, 3.288, 5.61], [0.098, 6.103, 0.138], [2.042, 10.01, 7.719], [5.153, 6.527, 0.149], [0.11, 2.19, 10.087], [5.807, 0.776, 4.669], [1.112, 10.458, 10.406], [9.153, 7.288, 8.853], [3.764, 4.913, 6.071], [3.022, 7.476, 6.643], [5.194, 0.982, 0.289], [9.083, 2.784, 1.464], [1.161, 5.944, 2.684], [0.597, 4.7, 8.245], [6.227, 9.16, 10.096], [7.601, 8.239, 6.798], [2.497, 1.776, 8.401], [8.363, 1.524, 3.795], [4.674, 0.134, 8.323], [8.456, 4.166, 3.704], [8.106, 2.044, 9.123], [8.619, 4.738, 9.845], [5.075, 3.862, 10.016], [1.045, 8.141, 4.235], [3.759, 3.126, 1.68], [3.577, 0.853, 6.042], [7.573, 5.891, 5.609], [1.392, 2.112, 2.167], [9.457, 4.205, 6.17], [5.766, 7.589, 4.899], [3.308, 5.673, 8.504], [0.013, 8.543, 6.543], [2.422, 5.53, 0.259], [2.699, 3.713, 3.93], [6.607, 2.897, 2.177], [1.506, 7.701, 8.961], [3.629, 9.331, 10.275], [1.508, 3.369, 6.217], [1.534, 5.752, 5.154], [7.997, 6.965, 0.703], [3.493, 1.276, 3.475], [5.538, 8.13, 2.388], [9.526, 10.303, 8.339], [5.509, 6.553, 7.223], [4.02, 9.403, 4.248], [3.423, 6.993, 3.643], [9.821, 0.216, 2.054], [10.195, 2.13, 7.553], [7.938, 0.898, 6.613]], "Si": [[10.452, 9.067, 4.959], [8.758, 1.233, 7.917], [1.839, 6.764, 3.929], [8.993, 6.278, 10.09], [2.768, 2.543, 2.824], [3.315, 0.599, 7.59], [4.255, 0.458, 4.61], [2.409, 4.384, 5.341], [3.934, 6.202, 7.062], [1.345, 6.409, 1.177], [8.094, 4.414, 5.302], [9.445, 0.224, 3.591], [4.942, 10.139, 9.88], [6.654, 7.117, 6.165], [4.7, 8.025, 3.784], [8.119, 2.914, 2.73], [0.182, 3.694, 7.072]], "Ti": [[5.281, 2.704, 0.852], [0.899, 1.005, 8.839], [6.285, 7.713, 0.759]]}}, "structure_relaxed_by_dft": {"cubic_cell_side_angstrom": 10.49, "positions_angstrom": {"Al": [[9.02, 3.1, 10.205], [0.288, 1.317, 1.173], [1.528, 5.881, 9.13], [7.124, 1.591, 5.292], [1.712, 8.346, 7.334], [4.125, 5.347, 10.094], [1.973, 8.931, 10.327], [9.004, 8.582, 7.738]], "O": [[0.228, 0.171, 4.693], [8.988, 9.174, 4.184], [1.646, 7.992, 1.227], [6.98, 3.278, 5.551], [0.081, 6.132, 0.162], [2.036, 10.033, 7.694], [5.117, 6.633, 0.138], [0.155, 2.236, 10.093], [5.819, 0.721, 4.685], [1.091, 0.007, 10.41], [9.142, 7.273, 8.853], [3.759, 4.896, 6.086], [3.023, 7.457, 6.656], [5.128, 1.035, 0.204], [9.147, 2.683, 1.464], [1.179, 5.938, 2.679], [0.595, 4.729, 8.219], [6.219, 9.211, 10.101], [7.6, 8.223, 6.786], [2.538, 1.754, 8.441], [8.364, 1.484, 3.8], [4.692, 0.106, 8.26], [8.502, 4.125, 3.671], [8.123, 2.028, 9.138], [8.609, 4.741, 9.896], [5.114, 3.925, 10.084], [1.058, 8.129, 4.239], [3.713, 3.143, 1.662], [3.557, 0.916, 6.021], [7.584, 5.88, 5.563], [1.369, 2.105, 2.236], [9.425, 4.164, 6.17], [5.758, 7.579, 4.891], [3.326, 5.677, 8.514], [0.021, 8.524, 6.545], [2.413, 5.577, 0.254], [2.754, 3.67, 3.959], [6.649, 2.858, 2.128], [1.506, 7.715, 8.966], [3.612, 9.354, 10.244], [1.497, 3.36, 6.199], [1.537, 5.72, 5.132], [7.954, 7.0, 0.693], [3.55, 1.239, 3.42], [5.503, 8.203, 2.401], [9.519, 10.289, 8.337], [5.524, 6.528, 7.206], [3.97, 9.384, 4.327], [3.428, 6.984, 3.647], [9.835, 0.163, 2.071], [10.223, 2.13, 7.59], [7.97, 0.911, 6.611]], "Si": [[10.449, 9.043, 4.96], [8.777, 1.225, 7.922], [1.85, 6.751, 3.928], [8.965, 6.297, 10.121], [2.779, 2.517, 2.828], [3.326, 0.595, 7.563], [4.26, 0.45, 4.615], [2.42, 4.367, 5.342], [3.948, 6.186, 7.062], [1.33, 6.443, 1.182], [8.088, 4.39, 5.258], [9.446, 0.186, 3.596], [4.924, 10.161, 9.844], [6.658, 7.093, 6.138], [4.685, 8.041, 3.79], [8.138, 2.866, 2.715], [0.176, 3.691, 7.06]], "Ti": [[5.252, 2.706, 0.864], [0.929, 1.029, 8.87], [6.259, 7.776, 0.775]]}}, "run_times": ["a learned potential's quench at 7 K/ps in LAMMPS, 4 melts to a run, 4 runs (397 to 402 atoms): 4,614 to 5,121 s each on 4 vCPUs (AMD EPYC).", "a learned potential's quench of 6 small cells in LAMMPS (80 atoms): 282 s on 4 vCPUs (AMD EPYC).", "r²SCAN relaxation, 6 runs (77 to 80 atoms): 25 to 66 s each on 16 vCPUs (AMD EPYC, Intel Xeon).", "r²SCAN single point, 6 runs (77 to 80 atoms): 8 to 13 s each on 16 vCPUs (AMD EPYC).", "HSE06 single point, 6 runs (77 to 80 atoms): 17 to 24 s each on 16 vCPUs (AMD EPYC, Intel Xeon)."]}